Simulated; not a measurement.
{"property": "nucleation of a metal on a surface: a small cluster, flat against heaped", "metal": "Rh", "atoms": 4, "substrate": "bare IrO₂(110)", "series": ["Rh clusters on bare IrO₂(110), by the number of atoms", "Clusters of 4 atoms on bare IrO₂(110), by the metal", "Clusters of 4 Rh atoms, by the substrate"], "slab": "The slab was cut from the bulk crystal, with 3 trilayers. The lowest is held at the bulk's places. Its cell has 108 atoms. This thin slab shears by about 0.2 Å across its rows, which a thick one may not.", "method": "Plane-wave PAW DFT, with a dipole correction, a 3×3 k-mesh and 0.15 eV of Gaussian smearing, from which the energies are extrapolated to none. r²SCAN+rVV10 (cutoff 570 eV) chose the structures. RPBE (510 eV) and PBEsol (510 eV) relaxed those again wherever they give a value, with no wider search. All are on r²SCAN+rVV10's lattice. In the DFT code each final energy had a search for lower electronic states with collinear spins, which doesn't try every magnetic order. There is no spin–orbit, zero-point or thermal term, and no vibrations were calculated. The free atom is in each method's lowest state, which needn't be the real atom's.", "search": "The learned potentials PET-MAD-S v1.6.0 and PET-OMat-S v1.0.0 (with D3) and a third one relaxed 450 random, grown and altered starts, and any that split or came within 4.3 Å of its periodic image was dropped. r²SCAN+rVV10 at 450 eV on a 2×2 k-mesh shifted off Γ began to relax 19 of their low structures, and went on with 5, of which 3 had the full settings. A potential also chose some of the relaxations' steps, but every structure here ends on DFT's own forces (at most 0.06 eV/Å, or 0.08 in the other relaxed methods).", "definitions": "A cluster is heaped if an atom sits on top of others, or stands over 1.2 Å above one and clearly further from the slab, so an upright one counts. Any other is called flat, and can be tilted, puckered or even three-dimensional. Either may be a saddle. One under which a bond of the slab has parted counts apart, as reacted. Reactions, alloying and defects weren't searched for. But for their difference, the energies are of the lower of flat and heaped, and a positive binding is a gain.", "known_errors": "This method missed our own marks against measurements. In r²SCAN+rVV10, dimers' binding on metals had a median error of 47% (0.09 eV; always guessing the measured median gives 34%), too strong in 6 of 14, with the right sign in 10 of 11 changes over 0.1 eV. Lone atoms' binding, nearly all on metals, had a median error of 26% (0.53 eV; always guessing the measured median gives 15%), too strong in 21 of 26, with the right sign in 48 of 62 changes over 0.1 eV. Whether the flat cluster of six is the lower gave the observed wetting in 50 of 59 pairs, and wrongly said 'wets' in 9 and 'does not wet' in 0, while guessing that metals alone are wetted gets 50. No nitride, silica or passivated face was among these. A search of twice the effort from another seed, on 25 random pairs of this sort, ended over 0.1 eV lower for 8 of 129 structures and as much higher for 1 (by at most 1.2 eV, or 11% of that one's binding against free atoms). It found 6 forms that the first hadn't, and missed 3. With a denser mesh (and a metal one layer thicker) or a wider sheet, the binding per atom of 12 clusters of four against free atoms moved by at most 0.09 eV (2%). Heaped less flat moved by at most 0.11 eV (10% of its mean size), but for one case whose new search missed the lowest heap, by 2.0 eV.", "doubts": ["Some of these results are doubtful; see the notes after them."], "energies_eV": {"heaped less flat, for the whole cluster (positive if flat is lower)": {"r²SCAN+rVV10": 0.93, "RPBE": 0.45, "PBEsol": 0.82}, "binding per atom, against lone adatoms": {"r²SCAN+rVV10": 0.76, "RPBE": 0.71, "PBEsol": 1.07}, "binding of the last atom, against a lone adatom": {"r²SCAN+rVV10": 1.48, "RPBE": 1.47, "PBEsol": 2.03}, "energy per atom over the bulk metal": {"r²SCAN+rVV10": 1.07, "RPBE": 1.11, "PBEsol": 1.33}, "binding per atom, against free atoms": {"r²SCAN+rVV10": 4.72, "RPBE": 3.87, "PBEsol": 5.35}, "binding against two clusters, of 2 and 2 atoms": {"r²SCAN+rVV10": 1.04, "RPBE": 0.65, "PBEsol": 1.35}}, "agreement_on_the_sign": {"heaped less flat, for the whole cluster (positive if flat is lower)": "all 3 methods agree", "binding per atom, against lone adatoms": "all 3 methods agree"}, "structures_in_r²SCAN+rVV10": {"surface_cell_ang": [[11.4, 0.0], [-4.37, 10.52]], "flat": {"shape": "planar", "raised_atoms": 0, "distances_between_neighbours_ang": [2.4, 2.41, 2.41, 2.42], "each_atom's_nearest_in_the_slab_ang": ["O 2.07", "O 2.08", "O 2.07", "O 2.07"], "heights_over_the_clean_slab's_highest_atom_but_H_ang": [1.05, 1.08, 1.08, 1.05], "largest_move_of_a_slab_atom_but_H_ang": 0.53, "bader_charge_e": 1.45, "atoms'_Hirshfeld_moments_muB": [1.0, 1.1, 1.1, 1.0], "moment_of_the_cell_muB": 2.3, "work_function_eV": 5.03, "binding_within_the_cluster_lifted_off_and_frozen_eV": 8.89, "binding_of_that_frozen_cluster_to_the_slab_eV": 9.97, "distance_to_its_periodic_image_ang": 8.1, "atoms_from_its_middle_ang": ["Rh -0.31 1.66 -0.02", "Rh -1.69 -0.31 0.02", "Rh 0.31 -1.67 0.02", "Rh 1.68 0.32 -0.02"], "nearest_slab_atoms_ang": ["O 0.35 3.36 -0.99", "O -0.35 -3.36 -0.99", "O 2.96 1.62 -0.99", "O -2.96 -1.61 -0.99", "Ir 1.30 -0.86 -2.28", "Ir -1.29 0.87 -2.28", "O -0.67 -1.01 -2.54", "O 0.68 1.01 -2.59", "O -3.31 0.77 -2.17", "O 3.32 -0.76 -2.22", "O 1.98 -2.76 -2.17", "O -1.98 2.77 -2.22", "Ir 1.75 2.63 -2.26", "Ir -1.75 -2.62 -2.26"]}, "heaped": {"shape": "three-dimensional", "raised_atoms": 1, "distances_between_neighbours_ang": [2.37, 2.37, 2.45, 2.56, 2.56], "each_atom's_nearest_in_the_slab_ang": ["O 2.00", "O 3.55", "O 2.06", "O 2.01"], "heights_over_the_clean_slab's_highest_atom_but_H_ang": [0.94, 2.24, 0.94, 1.04], "largest_move_of_a_slab_atom_but_H_ang": 0.36, "bader_charge_e": 1.25, "atoms'_Hirshfeld_moments_muB": [0.3, 1.1, 0.4, 0.1], "moment_of_the_cell_muB": 1.3, "work_function_eV": 4.88, "binding_within_the_cluster_lifted_off_and_frozen_eV": 8.8, "binding_of_that_frozen_cluster_to_the_slab_eV": 9.14, "distance_to_its_periodic_image_ang": 7.7, "atoms_from_its_middle_ang": ["Rh -0.32 1.89 -0.35", "Rh 0.83 0.28 0.95", "Rh 0.80 -1.71 -0.35", "Rh -1.31 -0.47 -0.25"], "nearest_slab_atoms_ang": ["O 0.84 3.29 -1.20", "O -2.52 -1.74 -1.23", "O 0.11 -3.44 -1.22", "O -1.52 2.65 -2.33", "Ir 1.75 -1.01 -2.52", "Ir -0.85 0.73 -2.49", "O -0.23 -1.13 -2.86", "O 1.15 0.86 -2.53", "O -2.86 0.64 -2.51", "O 2.43 -2.89 -2.51", "Ir -1.30 -2.75 -2.50", "Ir -0.43 4.30 -2.45", "Ir 2.23 2.49 -2.46"]}}, "lone_adatom": {"binding_against_the_free_atom_eV": {"r²SCAN+rVV10": 3.96, "RPBE": 3.16, "PBEsol": 4.28}, "in_r²SCAN+rVV10": {"each_atom's_nearest_in_the_slab_ang": ["O 1.96"], "heights_over_the_clean_slab's_highest_atom_but_H_ang": [0.98], "largest_move_of_a_slab_atom_but_H_ang": 0.18, "bader_charge_e": 0.58, "atoms'_Hirshfeld_moments_muB": [1.3], "moment_of_the_cell_muB": 0.9, "work_function_eV": 5.31}}, "free_atom's_unpaired_electrons": {"r²SCAN+rVV10": 3.0, "RPBE": 3.0, "PBEsol": 3.0}, "bulk_metal_cohesive_energy_eV": {"r²SCAN+rVV10": 5.79, "RPBE": 4.99, "PBEsol": 6.67}, "clean_slab_in_r²SCAN+rVV10": {"work_function_eV": 6.09}, "other_runs": "Those of the lone adatom, the clean slab and the other references are in this pair's record of two atoms, and each smaller cluster's in its own.", "notes_on_the_results": {"doubts": ["Under the flat cluster of 3, a slab atom over 4.5 Å away moved by 0.5 Å, so its energy may include a change of the surface itself.", "Under the heaped cluster of 3, a slab atom over 4.5 Å away moved by 0.5 Å, so its energy may include a change of the surface itself.", "Under the flat cluster, a slab atom over 4.5 Å away moved by 0.5 Å, so its energy may include a change of the surface itself."]}, "run_times": ["relaxations with a learned potential, and not DFT, 5 runs (112 atoms): 1 to 24 s each on one shared H100.", "search for a cluster's structures on the learned potential PET-MAD-S v1.6.0 (112 atoms): 962 s on 8 vCPUs (AMD EPYC).", "search for a cluster's structures on the learned potential PET-OMat-S v1.0.0 (112 atoms): 514 s on 8 vCPUs (AMD EPYC).", "r²SCAN+rVV10 points of a first look at a cluster, in the DFT code, 8 runs (112 atoms): 140 to 457 s each on 16 vCPUs (AMD EPYC, Intel Xeon, Intel Xeon 6975P-C).", "r²SCAN+rVV10 points of a first look at a cluster (first steps chosen on PET-OMat-S v1.0.0, corrected to them), in the DFT code, 4 runs (112 atoms): 193 to 427 s each on 16 vCPUs (Intel Xeon, Intel Xeon 6975P-C, Intel Xeon Platinum 8488C).", "r²SCAN+rVV10 points of a first look at a cluster (first steps chosen on PET-MAD-S v1.6.0, corrected to them), in the DFT code, 7 runs (112 atoms): 189 to 594 s each on 16 vCPUs (AMD EPYC, AMD EPYC 9755, Intel Xeon, Intel Xeon Platinum 8488C).", "r²SCAN+rVV10 points that relax a cluster (first steps chosen on PET-OMat-S v1.0.0, corrected to them), in the DFT code, 2 runs (112 atoms): 335 to 739 s each on 16 vCPUs (AMD EPYC, Intel Xeon).", "r²SCAN+rVV10 points that relax a cluster (first steps chosen on PET-MAD-S v1.6.0, corrected to them), in the DFT code (112 atoms): 642 s on 16 vCPUs (AMD EPYC).", "r²SCAN+rVV10 points that relax a cluster, with the search for lower states (first steps chosen on PET-OMat-S v1.0.0, corrected to them), in the DFT code (112 atoms): 4,377 s on 32 vCPUs (Intel Xeon).", "r²SCAN+rVV10 points that relax a cluster, with the search for lower states (first steps chosen on PET-MAD-S v1.6.0, corrected to them), in the DFT code, 2 runs (112 atoms): 3,103 to 5,060 s each on 32 vCPUs (AMD EPYC, AMD EPYC 9755).", "RPBE points that relax a cluster, with the search for lower states (first steps chosen on PET-OMat-S v1.0.0, corrected to them), in the DFT code (112 atoms): 1,033 s on 32 vCPUs (Intel Xeon).", "PBEsol points that relax a cluster, with the search for lower states (first steps chosen on PET-OMat-S v1.0.0, corrected to them), in the DFT code (112 atoms): 525 s on 32 vCPUs (AMD EPYC).", "r²SCAN+rVV10 single points of a cluster lifted off its slab, with the search for lower states, in the DFT code, 2 runs (4 atoms): 310 to 1,035 s each on 8 vCPUs (AMD EPYC, Intel Xeon).", "RPBE points that relax a cluster, with the search for lower states (first steps chosen on PET-MAD-S v1.6.0, corrected to them), in the DFT code (112 atoms): 294 s on 32 vCPUs (AMD EPYC).", "PBEsol points that relax a cluster, with the search for lower states (first steps chosen on PET-MAD-S v1.6.0, corrected to them), in the DFT code (112 atoms): 296 s on 32 vCPUs (AMD EPYC)."]}